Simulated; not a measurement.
{"formula": "TaIrSe4", "space_group": "Pmn2_1", "property": "Bader charges", "method": {"name": "r²SCAN+rVV10, with Bader's analysis of the density", "program": "our DFT code", "known_error": "In our tests on over 100 crystals, our DFT code's and VASP's mean charges of an element differed by 0.01 e in the median, and by about 0.3 e at most, in perchlorates, where our DFT code's match a calculation with all the electrons."}, "notes": ["Sites are numbered by element in the order of the structure's list, and are given only where an element's atoms differ by 0.05 e or more.", "A Bader charge is not an oxidation state: in a salt it's usually smaller, and in an alloy it also counts how the atoms share the space.", "Our own script averages the atoms' charges, and gives any maximum of the density on a bond between two like atoms of a non-metal or metalloid to those atoms.", "The values leave out spin–orbit coupling."], "caution": "The crystal's structure or ground state is in some doubt; see the notes after the results.", "values": {"mean_charges_e": {"Ir": 0.07, "Ta": 1.86, "Se": -0.48}, "charges_of_unlike_sites_e": {"Se1": -0.13, "Se2": -0.6, "Se3": -0.84, "Se4": -0.59, "Se5": -0.84, "Se6": -0.37, "Se7": -0.12, "Se8": -0.38}, "mean_basin_volumes_Å3": {"Ir": 16.7, "Ta": 12.7, "Se": 25.5}}, "structure": {"cell": {"a": 3.6, "b": 11.702, "c": 12.495}, "sites": [["Ir", "2a", 0, 0.0337, 0], ["Ir", "2a", 0, 0.2483, 0.4945], ["Ta", "2a", 0, 0.5509, 1.0028], ["Ta", "2a", 0, 0.7644, 0.4941], ["Se", "2a", 0, 0.062, 0.3943], ["Se", "2a", 0, 0.1839, 0.856], ["Se", "2a", 0, 0.3467, 0.1079], ["Se", "2a", 0, 0.3966, 0.6408], ["Se", "2a", 0, 0.5605, 0.3904], ["Se", "2a", 0, 0.6961, 0.8612], ["Se", "2a", 0, 0.8476, 0.0996], ["Se", "2a", 0, 0.9121, 0.6337]], "relaxed_in": "r²SCAN+rVV10", "starting_structure": "a guess, made by putting other elements into another crystal's structure, and relaxing or resizing it with learned potentials"}, "ground_state": {"method": "r²SCAN+rVV10", "program": "our DFT code", "energy_above_hull_meV_per_atom": 0, "magnetic_order": "none"}, "notes_on_the_results": {"notes": ["The remaining notes are on the crystal's structure and ground state.", "The ground state's band edges weren't searched for again with spin–orbit coupling, so its gap with that may be too wide.", "In r²SCAN+rVV10, a gap as narrow as this crystal's is often half the real one, or less."]}, "run_times": {"this_property": ["Our DFT code, r²SCAN+rVV10 single point with Bader charges (24 atoms, 108 k-points): 50 s on 16 vCPUs (AMD EPYC)."]}}